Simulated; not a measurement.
{"material": "P6/mmm YSi₂(10-10) on Ia-3 In₂O₃(110)", "family": "metals on semiconductors and insulators", "design": {"substrate": "In2O3", "film": "YSi2 P6/mmm", "fit": 1}, "method": "One abrupt interface between two stoichiometric slabs in vacuum, at 0 K, with the film strained to the substrate. Indices are on the axes of each space group's standard setting. Each crystal was relaxed beforehand in r²SCAN+rVV10 in VASP. The learned potential PET-MAD ranked its faces and endings, and with D3 chose the arrangement, and but for magnetic metals and some other magnets set the film's thinning and inner displacements and each slab's far face, which DFT holds as they are. r²SCAN+rVV10 in our DFT code (PAW, 480 eV, dipole correction) relaxed up to 6 Å on each side of the interface, and the same atoms of each slab alone, for up to three pairs of endings. The values are those of the pair with the highest work of separation less the cost of its two cuts, which is the potential's less what the bare slabs gain in DFT. Band edges are those of the unstrained bulk crystals in HSE06, plus any spin–orbit shift from r²SCAN in VASP, lined up by the atoms' potentials in each slab's middle, and followed to the interface along any field there.", "check_against_measurements": {"summary": "The barriers were compared with published measurements on 249 pairs, whatever face was measured and with a pair's two barriers related by its measured gap, and were 0.45 eV off for electrons and 0.53 for holes (root mean square), with the largest misses on wide gaps. Their differences between two substrates under one metal beat predicting none, though for electrons only narrowly without the gaps of over 5 eV, but those between two metals on one substrate didn't: they were 0.44 eV off against 0.38, though 70% of those measured at 0.2 eV or more had the right sign. The works were compared with those of 62 pairs, mostly from liquid drops on ceramics or glass and then raised by 28% (the median by which the solid metals' calculated surface energies exceed their liquids' measured surface tensions), and were 0.76 J/m² too high on average, most of all on nitrides, SiC and diamond, and their differences were worse than predicting none (1.04 against 0.54 J/m²). The dipole is unchecked. Where two metals' barriers were calculated to differ by 0.65 eV or more, the measured difference was typically a third of that, so a ranking of metals is the calculation's, and may not hold in real contacts. The 25 electron barriers that were calculated at 0.6 eV or less, with 1.5 eV or more for holes, were 0.5 eV too low on average. About a fifth of the library was added after this comparison: most of its magnets, ordered alloys and semimetals, every crystal of over 24 atoms, and those with Pr, Nd or a noble gas. Eleven electron barriers with those metals, seven of them Cr's, were then 0.77 eV off, or 0.43 without Cr on BN, which was 2.2 eV too low. Three more were stopped unfinished.", "properties": {"electron barrier": {"bar": "missed, with an error in a change of substrate of 0.63 eV, against a bar of 0.40 and 1.31 for predicting no change", "least_change_taken_as_resolved": "0.65 eV"}, "hole barrier": {"bar": "missed, with an error in a change of substrate of 0.80 eV, against a bar of 0.40 and 1.71 for predicting no change", "least_change_taken_as_resolved": "0.8 eV"}}, "failed": {"a barrier's change between two metals on one substrate": "an error of 0.44 eV, against a bar of 0.40 and 0.38 for predicting no change", "work of separation": "an error in a change of 1.04 J/m², against a bar of 0.45 and 0.54 for predicting no change"}}, "known_limit": "Against measurements of liquid metals on crystals with a gap, this method's works of separation did worse than predicting no change. They are those of ideal, clean faces, and can be many times the measured ones, above all on diamond, SiC and nitrides.", "warnings": ["Only those faces of In₂O₃ that have small cells were tried, so it may have one of lower energy.", "Nothing tests how far the two crystals would react in time, or whether this interface could be grown. Other faces, endings or oxygen contents can give very different values."], "caution": "Some of these results are doubtful; see the notes after them.", "substrate": {"formula": "In2O3", "space_group": "Ia-3", "lattice_lengths_A": [10.15, 10.15, 10.15], "face": "(110)", "cells_in_the_ending": 1, "outer_planes_before_relaxing": "InO₃, In₃O₂ at 0.4 Å, O at 0.6 Å, In₃O₃ at 2.0 Å", "on_the_relaxed_bare_face": "each element's outermost atom lies at a depth of 0.0 Å for O and 0.3 Å for In", "hse06_gap_eV": 2.6, "r2scan_rvv10_gap_without_spin_orbit_coupling_eV": 1.61, "spin_orbit_coupling_included": true, "bare_ionisation_energy_eV": 7.15, "bare_electron_affinity_eV": 4.54}, "film": {"formula": "YSi2", "space_group": "P6/mmm", "lattice_lengths_A": [4.067, 4.067, 3.975], "face": "(10-10)", "cells_in_the_ending": 1, "outer_planes_before_relaxing": "Si, Y at 1.2 Å, Si at 2.3 Å", "on_the_relaxed_bare_face": "each element's outermost atom lies at a depth of 0.0 Å for Si and 1.1 Å for Y", "note": "The lattice lengths are the unstrained crystal's, and the bare levels the strained film's.", "bare_work_function_eV": 4.59}, "fit": "9 cells of YSi₂(10-10) on 2 of In₂O₃(110), with [2-423] along [1-1-1], in 145.7 Å² and 348 atoms; the film is strained by +3.3% and −3.0% in the plane and +0.5% along its normal", "values": {"electron_barrier_eV": -0.44, "hole_barrier_eV": 3.04, "work_of_separation_J_per_m2": 1.9, "shortest_distance_across_A": 1.61, "interface_dipole_eV": 0.48}, "standard_errors": {"electron_barrier_eV": 0.44, "hole_barrier_eV": 0.44, "interface_dipole_eV": 0.44}, "definitions": {"electron_barrier_eV": "The substrate's conduction edge less the Fermi level.", "hole_barrier_eV": "The Fermi level less the substrate's valence edge.", "work_of_separation_J_per_m2": "The energy to part the interface into two relaxed slabs, with the film still strained.", "shortest_distance_across_A": "The shortest distance between an atom of the substrate and one of the film.", "interface_dipole_eV": "How far joining raises the film's levels against the substrate's, from where a common vacuum level puts them.", "standard_errors": "Rough allowances for tied endings, a field in a slab, charge in r²SCAN's bands or a semimetal's gap on the k-mesh. They aren't statistical, and leave out the method's own error."}, "search": ["the learned potential PET-MAD, with D3's dispersion, relaxed 32 placings of 2 pairs of endings, and has a work of separation of 1.90 J/m² for this one", "In₂O₃ ends, before relaxing and in one cell of its face, in InO₃, In₃O₂ at 0.4 Å, O at 0.6 Å, In₃O₃ at 2.0 Å", "YSi₂ ends, before relaxing and in one cell of its face, in Si, Y at 1.2 Å, Si at 2.3 Å"], "other_endings": ["in the same DFT with In₂O₃ ending in In₃O₃, InO₃ at 0.4 Å, InO₃ at 1.8 Å, In₃O₂ at 2.1 Å, which ranks 0.18 J/m² behind: electron barrier −0.32 eV, hole barrier 2.92 eV, dipole +0.39 eV and work of separation 1.72 J/m², with a bare ionisation energy of 7.11 eV for In₂O₃ and Si–O nearest across (its joined cell's furthest atom, of O, moved 2.02 Å; less sure, for charge in r²SCAN's own bands, a negative barrier, a rearranged joined cell and the start of a reaction or of mixing)"], "bonding": "shortest distance across 1.61 Å (Si–O, the film's atom first); contacts within 1.17 times their covalent radii and 0.7 Å of both atoms' shortest: Si–O 5.5 per nm² at 1.61–1.80 Å, Y–O 3.4 per nm² at 2.23–2.31 Å, Si–In 2.7 per nm² at 2.74–2.81 Å, Y–In 2.1 per nm² at 3.12–3.28 Å", "structure": {"cell_A": [[8.79, 0.0, 0.0], [2.93, 16.575, 0.0], [0.0, 0.0, 48.0]], "symbols": "In O O O In In O O O In O O In O In In O In O O In O O O In In O O O In O O In O In In O In O O In O O O In In O O O In O O In O In In O In O O In O O O In In O O O In O O In O In In O In O O In O O O In In O O O In O O In O In In O In O O In O O O In In O O O In O O In O In In O In O O In O O O In In O O O In O O In O In In O In O O In O O O In In O O O In O O In O In In O In O O In O O O In In O O O In O O In O In In O In O O In O O O In In O O O In O O In O In In O In O O In O O O In In O O O In O O In O In In O In O O In O O O In In O O O In O O In O In In O In O O Si Y Si Si Y Si Si Y Si Si Y Si Si Y Si Si Y Si Si Y Si Si Y Si Si Y Si Si Y Si Si Y Si Si Y Si Si Y Si Si Y Si Si Y Si Si Y Si Si Y Si Si Y Si Si Y Si Si Y Si Si Y Si Si Y Si Si Y Si Si Y Si Si Y Si Si Y Si Si Y Si Si Y Si Si Y Si Si Y Si Si Y Si Si Y Si Si Y Si Si Y Si Si Y Si Si Y Si", "substrate_atoms": 240, "positions_from_the_learned_potential_A": [[4.8, 3.09, 6.88], [9.11, 7.02, 6.65], [0.9, 1.31, 6.66], [5.42, 1.06, 6.76], [7.55, 1.3, 6.96], [1.69, 5.52, 6.93], [5.0, 7.52, 6.95], [6.85, 3.38, 6.91], [3.66, 4.84, 6.83], [7.11, 7.5, 7.1], [0.86, 4.15, 8.24], [3.6, 2.32, 8.4], [4.21, 0.16, 8.28], [6.55, 5.87, 8.53], [1.47, 2.08, 8.58], [4.42, 6.23, 8.52], [2.29, 6.6, 8.67], [7.54, 4.02, 8.83], [8.13, 1.9, 8.96], [2.13, 0.01, 8.93], [1.68, 5.04, 10.16], [5.02, 7.53, 10.22], [5.0, 0.76, 10.22], [3.89, 4.95, 10.24], [4.2, 2.84, 10.43], [7.13, 6.98, 10.39], [6.28, 3.26, 10.49], [1.97, 2.92, 10.55], [8.37, 5.16, 10.54], [7.11, 1.17, 10.65], [8.1, 8.17, 11.85], [1.97, 6.18, 11.92], [4.2, 6.35, 11.94], [8.36, 2.22, 12.11], [7.33, 4.14, 12.18], [4.4, 0.0, 12.18], [6.29, 6.06, 12.24], [1.66, 1.93, 12.42], [3.89, 2.11, 12.44], [6.55, 0.11, 12.5], [7.52, 7.11, 13.73], [6.29, 3.13, 13.81], [3.89, 5.39, 13.81], [8.36, 5.05, 13.87], [1.66, 5.46, 13.97], [7.52, 1.31, 13.97], [1.97, 3.35, 14.07], [9.64, 7.53, 14.13], [0.85, 0.76, 14.13], [4.2, 3.25, 14.21], [3.78, 8.29, 15.44], [6.55, 6.44, 15.5], [7.13, 4.28, 15.52], [3.62, 1.74, 15.7], [4.4, 6.22, 15.76], [1.47, 2.07, 15.76], [8.1, 2.41, 15.83], [1.66, 8.15, 16.01], [2.24, 5.99, 16.02], [5.01, 4.15, 16.09], [7.52, 0.9, 17.32], [2.08, 3.39, 17.4], [7.94, 4.9, 17.4], [0.96, 0.79, 17.46], [7.13, 6.97, 17.56], [4.2, 2.83, 17.56], [9.22, 7.38, 17.66], [4.9, 7.04, 17.72], [5.43, 1.02, 17.72], [1.27, 5.32, 17.8], [5.17, 4.03, 19.03], [7.83, 2.04, 19.09], [1.27, 2.21, 19.11], [2.5, 6.37, 19.29], [4.4, 0.0, 19.35], [7.33, 4.14, 19.35], [3.36, 1.92, 19.42], [4.59, 6.08, 19.59], [6.82, 6.25, 19.61], [9.48, 4.26, 19.68], [4.59, 2.97, 20.91], [9.22, 7.27, 20.98], [0.96, 1.24, 20.99], [5.43, 0.9, 21.05], [7.52, 1.31, 21.15], [1.66, 5.46, 21.15], [4.9, 7.49, 21.25], [6.71, 3.39, 21.31], [3.78, 4.9, 21.31], [7.13, 7.39, 21.39], [0.86, 4.12, 22.67], [3.64, 2.25, 22.73], [4.18, 0.13, 22.69], [6.56, 5.91, 22.95], [1.48, 2.06, 22.99], [4.42, 6.2, 22.89], [2.27, 6.58, 22.98], [7.52, 4.03, 23.17], [8.11, 1.82, 23.17], [4.99, 16.56, 23.35], [1.69, 5.08, 24.44], [4.95, 7.47, 24.67], [4.96, 0.72, 24.74], [3.97, 4.89, 24.54], [4.29, 2.84, 24.73], [7.13, 7.06, 24.78], [6.39, 3.23, 24.88], [2.09, 2.99, 24.99], [8.37, 5.26, 24.94], [7.06, 1.1, 24.8], [8.19, 8.35, 26.04], [2.15, 6.32, 26.06], [4.2, 6.15, 26.25], [8.47, 1.59, 26.19], [7.42, 4.32, 26.58], [10.19, 8.14, 26.61], [6.23, 6.08, 26.78], [2.08, 2.92, 27.13], [4.21, 2.3, 26.95], [6.82, 1.34, 28.26], [10.66, 11.37, 6.88], [6.18, 15.31, 6.65], [6.76, 9.59, 6.66], [2.49, 9.34, 6.76], [4.62, 9.59, 6.96], [7.55, 13.81, 6.93], [10.86, 15.8, 6.95], [3.92, 11.67, 6.91], [9.52, 13.13, 6.83], [4.18, 15.78, 7.1], [6.72, 12.43, 8.24], [9.46, 10.61, 8.4], [10.07, 8.44, 8.28], [3.62, 14.15, 8.53], [7.33, 10.37, 8.58], [10.28, 14.52, 8.52], [8.15, 14.89, 8.67], [4.61, 12.31, 8.83], [5.2, 10.19, 8.96], [7.99, 8.3, 8.93], [7.54, 13.33, 10.16], [10.88, 15.82, 10.22], [2.07, 9.05, 10.22], [9.75, 13.24, 10.24], [10.06, 11.12, 10.43], [4.2, 15.26, 10.39], [3.35, 11.55, 10.49], [7.83, 11.21, 10.55], [5.44, 13.45, 10.54], [4.18, 9.46, 10.65], [5.17, 16.46, 11.85], [7.83, 14.47, 11.92], [10.06, 14.64, 11.94], [5.43, 10.51, 12.11], [4.4, 12.43, 12.18], [1.47, 8.29, 12.18], [3.36, 14.35, 12.24], [7.52, 10.22, 12.42], [9.75, 10.39, 12.44], [3.62, 8.4, 12.5], [4.59, 15.4, 13.73], [3.36, 11.42, 13.81], [9.75, 13.67, 13.81], [5.43, 13.34, 13.87], [7.52, 13.75, 13.97], [4.59, 9.6, 13.97], [7.83, 11.64, 14.07], [6.71, 15.82, 14.13], [6.71, 9.04, 14.13], [10.06, 11.53, 14.21], [9.64, 16.57, 15.44], [3.62, 14.73, 15.5], [4.2, 12.57, 15.52], [9.48, 10.02, 15.7], [10.26, 14.5, 15.76], [7.33, 10.36, 15.76], [5.17, 10.7, 15.83], [7.52, 16.44, 16.01], [8.1, 14.28, 16.02], [10.87, 12.43, 16.09], [4.59, 9.18, 17.32], [7.94, 11.67, 17.4], [5.01, 13.19, 17.4], [6.82, 9.08, 17.46], [4.2, 15.26, 17.56], [10.06, 11.12, 17.56], [6.29, 15.67, 17.66], [10.76, 15.33, 17.72], [2.5, 9.3, 17.72], [7.13, 13.61, 17.8], [2.24, 12.32, 19.03], [4.9, 10.32, 19.09], [7.13, 10.5, 19.11], [8.36, 14.66, 19.29], [1.47, 8.29, 19.35], [4.4, 12.43, 19.35], [9.22, 10.21, 19.42], [10.45, 14.36, 19.59], [3.89, 14.54, 19.61], [6.55, 12.54, 19.68], [10.45, 11.26, 20.91], [6.29, 15.56, 20.98], [6.82, 9.53, 20.99], [2.5, 9.19, 21.05], [4.59, 9.6, 21.15], [7.52, 13.75, 21.15], [10.76, 15.78, 21.25], [3.78, 11.68, 21.31], [9.64, 13.19, 21.31], [4.2, 15.68, 21.39], [6.7, 12.41, 22.6], [9.5, 10.57, 22.7], [10.05, 8.41, 22.68], [3.57, 14.2, 22.94], [7.35, 10.35, 22.89], [10.22, 14.51, 22.92], [8.08, 14.86, 23.01], [4.58, 12.31, 23.14], [5.2, 10.13, 23.16], [7.93, 8.3, 23.24], [7.47, 13.29, 24.42], [10.71, 15.68, 24.78], [2.05, 9.04, 24.66], [9.68, 13.19, 24.59], [10.09, 11.13, 24.68], [4.12, 15.25, 24.78], [3.44, 11.47, 24.81], [7.81, 11.17, 24.87], [5.38, 13.42, 24.89], [4.13, 9.39, 24.74], [4.88, 16.54, 26.32], [7.52, 14.63, 26.07], [10.06, 14.27, 26.39], [5.36, 9.72, 26.44], [4.51, 12.31, 26.56], [4.08, 0.12, 26.66], [3.4, 14.21, 26.63], [7.58, 10.21, 26.71], [10.01, 11.14, 26.83], [4.39, 7.86, 28.05], [8.61, 11.67, 41.35], [6.01, 10.74, 40.25], [5.04, 13.51, 39.07], [6.83, 12.58, 37.86], [4.22, 11.66, 36.65], [6.83, 12.58, 35.54], [8.62, 11.66, 34.35], [6.0, 10.73, 33.16], [5.18, 13.44, 32.04], [6.99, 12.55, 30.76], [4.3, 11.76, 29.73], [6.86, 12.18, 28.36], [10.24, 15.35, 41.35], [7.64, 14.42, 40.25], [3.74, 0.61, 39.07], [8.46, 16.26, 37.86], [5.85, 15.34, 36.65], [8.46, 16.26, 35.54], [10.25, 15.34, 34.35], [7.68, 14.41, 33.24], [3.77, 0.73, 31.98], [8.5, 16.22, 30.89], [6.0, 15.3, 29.86], [7.73, 14.22, 27.71], [5.03, 13.51, 41.35], [2.43, 12.58, 40.25], [10.25, 15.35, 39.07], [3.25, 14.42, 37.86], [9.43, 13.5, 36.65], [3.25, 14.42, 35.54], [5.04, 13.5, 34.35], [2.48, 12.56, 33.23], [10.28, 15.24, 32.07], [3.37, 14.39, 30.91], [9.63, 13.49, 29.75], [3.43, 14.48, 28.4], [8.94, 2.46, 41.35], [6.34, 1.53, 40.25], [5.37, 4.3, 39.07], [7.16, 3.37, 37.86], [4.55, 2.45, 36.65], [7.15, 3.37, 35.54], [8.95, 2.45, 34.35], [6.36, 1.52, 33.22], [5.4, 4.25, 32.03], [7.15, 3.34, 30.81], [4.93, 2.14, 29.06], [8.2, 2.09, 27.7], [3.73, 0.61, 41.35], [4.06, 16.27, 40.25], [8.95, 2.45, 39.07], [1.95, 1.53, 37.86], [8.13, 0.61, 36.65], [1.94, 1.53, 35.54], [3.74, 0.61, 34.35], [4.1, 16.27, 33.2], [9.02, 2.4, 31.98], [2.05, 1.54, 30.56], [8.16, 0.44, 29.94], [1.47, 0.25, 27.92], [1.78, 6.14, 41.35], [7.97, 5.22, 40.25], [7.0, 7.98, 39.07], [8.78, 7.05, 37.86], [6.18, 6.13, 36.65], [8.78, 7.05, 35.54], [1.78, 6.14, 34.35], [7.97, 5.16, 33.25], [6.86, 7.91, 32.05], [8.72, 6.99, 30.98], [5.9, 6.44, 29.01], [8.66, 7.04, 28.71], [5.36, 4.3, 41.35], [2.76, 3.37, 40.25], [1.79, 6.14, 39.07], [3.57, 5.21, 37.86], [0.97, 4.29, 36.65], [3.57, 5.21, 35.54], [5.36, 4.29, 34.35], [2.76, 3.37, 33.22], [1.8, 6.07, 32.03], [3.65, 5.22, 30.84], [0.83, 4.29, 29.7], [3.48, 4.84, 28.61], [3.4, 9.82, 41.35], [9.59, 8.9, 40.25], [8.63, 11.66, 39.07], [10.41, 10.74, 37.86], [7.8, 9.82, 36.65], [10.41, 10.74, 35.54], [3.41, 9.82, 34.35], [9.58, 8.88, 33.23], [8.8, 11.54, 31.97], [10.44, 10.68, 30.14], [7.74, 9.71, 29.9], [2.26, 10.42, 27.9], [6.99, 7.98, 41.35], [4.39, 7.06, 40.25], [3.42, 9.82, 39.07], [5.2, 8.89, 37.86], [2.6, 7.98, 36.65], [5.2, 8.9, 35.54], [6.99, 7.98, 34.35], [4.35, 7.1, 33.25], [3.22, 9.89, 31.86], [5.13, 8.94, 30.83], [2.56, 7.86, 29.67], [4.79, 9.49, 27.99]], "relaxed_positions_A": [[4.8, 3.09, 6.88], [9.11, 7.02, 6.65], [0.9, 1.31, 6.66], [5.42, 1.06, 6.76], [7.55, 1.3, 6.96], [1.69, 5.52, 6.93], [5.0, 7.52, 6.95], [6.85, 3.38, 6.91], [3.66, 4.84, 6.83], [7.11, 7.5, 7.1], [0.86, 4.15, 8.24], [3.6, 2.32, 8.4], [4.21, 0.16, 8.28], [6.55, 5.87, 8.53], [1.47, 2.08, 8.58], [4.42, 6.23, 8.52], [2.29, 6.6, 8.67], [7.54, 4.02, 8.83], [8.13, 1.9, 8.96], [2.13, 0.01, 8.93], [1.68, 5.04, 10.16], [5.02, 7.53, 10.22], [5.0, 0.76, 10.22], [3.89, 4.95, 10.24], [4.2, 2.84, 10.43], [7.13, 6.98, 10.39], [6.28, 3.26, 10.49], [1.97, 2.92, 10.55], [8.37, 5.16, 10.54], [7.11, 1.17, 10.65], [8.1, 8.17, 11.85], [1.97, 6.18, 11.92], [4.2, 6.35, 11.94], [8.36, 2.22, 12.11], [7.33, 4.14, 12.18], [4.4, 0.0, 12.18], [6.29, 6.06, 12.24], [1.66, 1.93, 12.42], [3.89, 2.11, 12.44], [6.55, 0.11, 12.5], [7.52, 7.11, 13.73], [6.29, 3.13, 13.81], [3.89, 5.39, 13.81], [8.36, 5.05, 13.87], [1.66, 5.46, 13.97], [7.52, 1.31, 13.97], [1.97, 3.35, 14.07], [9.64, 7.53, 14.13], [0.85, 0.76, 14.13], [4.2, 3.25, 14.21], [3.78, 8.29, 15.44], [6.55, 6.44, 15.5], [7.13, 4.28, 15.52], [3.62, 1.74, 15.7], [4.4, 6.22, 15.76], [1.47, 2.07, 15.76], [8.1, 2.41, 15.83], [1.66, 8.15, 16.01], [2.24, 5.99, 16.02], [5.01, 4.15, 16.09], [7.52, 0.9, 17.32], [2.08, 3.39, 17.4], [7.94, 4.9, 17.4], [0.96, 0.79, 17.46], [7.13, 6.97, 17.56], [4.2, 2.83, 17.56], [9.22, 7.38, 17.66], [4.9, 7.04, 17.72], [5.43, 1.02, 17.72], [1.27, 5.32, 17.8], [5.17, 4.03, 19.03], [7.83, 2.04, 19.09], [1.27, 2.21, 19.11], [2.5, 6.37, 19.29], [4.4, 0.0, 19.35], [7.33, 4.14, 19.35], [3.36, 1.92, 19.42], [4.59, 6.08, 19.59], [6.82, 6.25, 19.61], [9.48, 4.26, 19.68], [4.59, 2.97, 20.91], [9.22, 7.27, 20.98], [0.96, 1.24, 20.99], [5.43, 0.9, 21.05], [7.52, 1.31, 21.15], [1.66, 5.46, 21.15], [4.9, 7.49, 21.25], [6.71, 3.39, 21.31], [3.78, 4.9, 21.31], [7.13, 7.39, 21.39], [0.85, 4.13, 22.66], [3.63, 2.26, 22.71], [4.18, 0.13, 22.71], [6.56, 5.9, 22.93], [1.47, 2.06, 23.01], [4.41, 6.2, 22.91], [2.26, 6.57, 22.96], [7.52, 4.02, 23.2], [8.11, 1.81, 23.17], [5.0, 16.57, 23.37], [1.67, 5.09, 24.46], [4.93, 7.49, 24.63], [4.95, 0.72, 24.72], [3.95, 4.91, 24.56], [4.28, 2.84, 24.73], [7.12, 7.04, 24.79], [6.37, 3.22, 24.86], [2.09, 2.98, 24.99], [8.36, 5.23, 24.96], [7.05, 1.1, 24.81], [8.21, 8.38, 25.95], [2.13, 6.37, 26.04], [4.18, 6.22, 26.25], [8.49, 1.71, 26.13], [7.34, 4.32, 26.62], [10.16, 8.17, 26.63], [6.23, 6.16, 26.72], [2.1, 2.91, 27.13], [4.2, 2.29, 26.94], [6.85, 1.34, 28.24], [10.66, 11.37, 6.88], [6.18, 15.31, 6.65], [6.76, 9.59, 6.66], [2.49, 9.34, 6.76], [4.62, 9.59, 6.96], [7.55, 13.81, 6.93], [10.86, 15.8, 6.95], [3.92, 11.67, 6.91], [9.52, 13.13, 6.83], [4.18, 15.78, 7.1], [6.72, 12.43, 8.24], [9.46, 10.61, 8.4], [10.07, 8.44, 8.28], [3.62, 14.15, 8.53], [7.33, 10.37, 8.58], [10.28, 14.52, 8.52], [8.15, 14.89, 8.67], [4.61, 12.31, 8.83], [5.2, 10.19, 8.96], [7.99, 8.3, 8.93], [7.54, 13.33, 10.16], [10.88, 15.82, 10.22], [2.07, 9.05, 10.22], [9.75, 13.24, 10.24], [10.06, 11.12, 10.43], [4.2, 15.26, 10.39], [3.35, 11.55, 10.49], [7.83, 11.21, 10.55], [5.44, 13.45, 10.54], [4.18, 9.46, 10.65], [5.17, 16.46, 11.85], [7.83, 14.47, 11.92], [10.06, 14.64, 11.94], [5.43, 10.51, 12.11], [4.4, 12.43, 12.18], [1.47, 8.29, 12.18], [3.36, 14.35, 12.24], [7.52, 10.22, 12.42], [9.75, 10.39, 12.44], [3.62, 8.4, 12.5], [4.59, 15.4, 13.73], [3.36, 11.42, 13.81], [9.75, 13.67, 13.81], [5.43, 13.34, 13.87], [7.52, 13.75, 13.97], [4.59, 9.6, 13.97], [7.83, 11.64, 14.07], [6.71, 15.82, 14.13], [6.71, 9.04, 14.13], [10.06, 11.53, 14.21], [9.64, 16.57, 15.44], [3.62, 14.73, 15.5], [4.2, 12.57, 15.52], [9.48, 10.02, 15.7], [10.26, 14.5, 15.76], [7.33, 10.36, 15.76], [5.17, 10.7, 15.83], [7.52, 16.44, 16.01], [8.1, 14.28, 16.02], [10.87, 12.43, 16.09], [4.59, 9.18, 17.32], [7.94, 11.67, 17.4], [5.01, 13.19, 17.4], [6.82, 9.08, 17.46], [4.2, 15.26, 17.56], [10.06, 11.12, 17.56], [6.29, 15.67, 17.66], [10.76, 15.33, 17.72], [2.5, 9.3, 17.72], [7.13, 13.61, 17.8], [2.24, 12.32, 19.03], [4.9, 10.32, 19.09], [7.13, 10.5, 19.11], [8.36, 14.66, 19.29], [1.47, 8.29, 19.35], [4.4, 12.43, 19.35], [9.22, 10.21, 19.42], [10.45, 14.36, 19.59], [3.89, 14.54, 19.61], [6.55, 12.54, 19.68], [10.45, 11.26, 20.91], [6.29, 15.56, 20.98], [6.82, 9.53, 20.99], [2.5, 9.19, 21.05], [4.59, 9.6, 21.15], [7.52, 13.75, 21.15], [10.76, 15.78, 21.25], [3.78, 11.68, 21.31], [9.64, 13.19, 21.31], [4.2, 15.68, 21.39], [6.7, 12.41, 22.6], [9.49, 10.57, 22.68], [10.03, 8.41, 22.7], [3.58, 14.22, 22.94], [7.34, 10.34, 22.92], [10.23, 14.52, 22.94], [8.09, 14.85, 23.0], [4.58, 12.33, 23.15], [5.2, 10.14, 23.14], [7.91, 8.28, 23.22], [7.48, 13.28, 24.41], [10.72, 15.69, 24.81], [2.03, 9.06, 24.64], [9.69, 13.19, 24.56], [10.09, 11.13, 24.69], [4.14, 15.29, 24.82], [3.45, 11.49, 24.8], [7.81, 11.16, 24.9], [5.39, 13.45, 24.88], [4.1, 9.4, 24.72], [4.92, 16.6, 26.43], [7.58, 14.57, 26.07], [10.06, 14.22, 26.39], [5.34, 9.75, 26.4], [4.56, 12.32, 26.54], [4.16, 0.12, 26.69], [3.39, 14.17, 26.63], [7.54, 10.17, 26.75], [10.15, 11.35, 26.83], [4.39, 7.92, 28.04], [8.61, 11.63, 41.33], [6.01, 10.7, 40.24], [5.04, 13.47, 39.05], [6.83, 12.54, 37.84], [4.22, 11.62, 36.64], [6.82, 12.54, 35.53], [8.62, 11.62, 34.34], [6.0, 10.7, 33.19], [5.15, 13.41, 32.04], [6.99, 12.47, 30.82], [4.31, 11.71, 29.76], [6.92, 12.23, 28.45], [10.24, 15.31, 41.33], [7.64, 14.39, 40.24], [3.74, 0.58, 39.05], [8.45, 16.22, 37.84], [5.85, 15.3, 36.64], [8.45, 16.22, 35.53], [10.25, 15.31, 34.34], [7.64, 14.4, 33.26], [3.56, 0.81, 31.85], [8.41, 16.26, 30.95], [6.0, 15.19, 29.9], [7.77, 14.28, 27.73], [5.03, 13.47, 41.33], [2.43, 12.54, 40.24], [10.25, 15.31, 39.05], [3.25, 14.38, 37.84], [9.43, 13.46, 36.64], [3.24, 14.38, 35.53], [5.04, 13.46, 34.34], [2.46, 12.57, 33.23], [10.22, 15.25, 32.05], [3.32, 14.39, 30.89], [9.62, 13.46, 29.76], [3.42, 14.46, 28.41], [8.94, 2.42, 41.33], [6.34, 1.49, 40.24], [5.37, 4.26, 39.05], [7.15, 3.33, 37.84], [4.55, 2.41, 36.64], [7.15, 3.33, 35.53], [8.94, 2.41, 34.34], [6.32, 1.49, 33.24], [5.45, 4.23, 32.02], [7.23, 3.29, 30.89], [4.99, 2.27, 29.05], [8.26, 2.05, 27.7], [3.73, 0.58, 41.33], [4.06, 16.23, 40.24], [8.95, 2.42, 39.05], [1.94, 1.49, 37.84], [8.13, 0.57, 36.64], [1.94, 1.49, 35.53], [3.73, 0.57, 34.34], [4.07, 16.2, 33.27], [9.17, 2.29, 31.98], [2.14, 1.41, 29.84], [8.09, 0.47, 29.97], [1.33, 0.07, 27.99], [1.77, 6.1, 41.33], [7.96, 5.18, 40.24], [6.99, 7.94, 39.05], [8.78, 7.01, 37.84], [6.17, 6.1, 36.64], [8.78, 7.02, 35.53], [1.78, 6.1, 34.34], [7.99, 5.14, 33.26], [6.88, 7.87, 32.03], [8.74, 6.94, 30.98], [5.93, 6.49, 28.96], [8.74, 6.93, 28.71], [5.35, 4.26, 41.33], [2.75, 3.34, 40.24], [1.79, 6.1, 39.05], [3.57, 5.17, 37.84], [0.96, 4.25, 36.64], [3.57, 5.17, 35.53], [5.36, 4.26, 34.34], [2.79, 3.35, 33.26], [1.84, 6.02, 32.02], [3.66, 5.11, 30.82], [0.87, 4.19, 29.7], [3.49, 4.88, 28.57], [3.4, 9.79, 41.33], [9.59, 8.86, 40.24], [8.62, 11.63, 39.05], [10.41, 10.7, 37.84], [7.8, 9.78, 36.64], [10.41, 10.7, 35.53], [3.41, 9.78, 34.34], [9.59, 8.82, 33.27], [8.89, 11.46, 31.93], [10.47, 10.63, 30.09], [7.76, 9.7, 29.89], [2.29, 10.45, 27.84], [6.98, 7.94, 41.33], [4.38, 7.02, 40.24], [3.41, 9.78, 39.05], [5.2, 8.86, 37.84], [2.59, 7.94, 36.64], [5.2, 8.86, 35.53], [6.99, 7.94, 34.34], [4.36, 7.04, 33.27], [3.17, 9.87, 31.88], [5.13, 8.89, 30.89], [2.59, 7.8, 29.7], [4.69, 9.56, 27.92]], "largest_force_eV_per_A": 0.061}, "notes_on_the_results": {"warnings": ["The Fermi level has reached r²SCAN's own conduction band, whose carriers hold it back, so the barriers are less sure. The edges are read just behind the relaxed atoms.", "A negative barrier's size isn't reliable, since the edges were corrected after the charge had settled, and the k-mesh misses the band's extremum. It means that there is little or no barrier, and that the other is about the gap.", "The joined cell has rearranged, moving an atom of O in In₂O₃ by 1.9 Å and an atom of Si in YSi₂ by 2.2 Å, and another search could end elsewhere.", "The crystals have begun to react or mix, and the values include that. These atoms have lost at least half of their shortest bonds to their own crystal, and are bonded to the other: 4 O of In₂O₃ (from In to Si) and 1 In of In₂O₃ (from O to Si)."]}, "run_times": ["structure search with the learned potential PET-MAD and D3 (348 atoms): 1,139 s on 16 vCPUs (Intel Xeon).", "r²SCAN+rVV10 potentials and edges of a bulk crystal in our DFT code (40 atoms): 42 s on 16 vCPUs (Intel Xeon).", "HSE06 band edges of a bulk crystal in our DFT code (40 atoms): 15 s on 60 vCPUs (AMD EPYC).", "r²SCAN+rVV10 relaxation of a slab in our DFT code, 5 runs (108 to 348 atoms): 163 to 2,755 s each on 16 vCPUs (AMD EPYC, Intel Xeon).", "r²SCAN+rVV10 single point of a slab in our DFT code, 2 runs (348 atoms): 306 to 348 s each on 60 vCPUs (Intel Xeon).", "r²SCAN+rVV10 single point of a slab in our DFT code, 3 runs (108 to 240 atoms): 54 to 491 s each on 16 vCPUs (AMD EPYC, Intel Xeon)."]}